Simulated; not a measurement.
{"formula": "SrNi4Al8", "space_group": "I4/mmm", "property": "Bader charges", "method": {"name": "r²SCAN, with Bader's analysis of the density", "program": "our DFT code", "known_error": "In our tests on over 100 crystals, our DFT code's and VASP's mean charges of an element differed by 0.01 e in the median, and by about 0.3 e at most, in perchlorates, where our DFT code's match a calculation with all the electrons."}, "notes": ["Sites are numbered by element in the order of the structure's list, and are given only where an element's atoms differ by 0.05 e or more.", "A Bader charge is not an oxidation state: in a salt it's usually smaller, and in an alloy it also counts how the atoms share the space.", "Our own script averages the atoms' charges, and gives any maximum of the density on a bond between two like atoms of a non-metal or metalloid to those atoms.", "Electrons between the atoms, as in an electride, count as an atom's unless the density has a maximum there."], "values": {"mean_charges_e": {"Sr": 1.17, "Ni": -1.88, "Al": 0.79}, "charges_of_unlike_sites_e": {"Al1": 0.68, "Al2": 0.91}, "mean_basin_volumes_Å3": {"Sr": 16.1, "Ni": 19.7, "Al": 11.9}}, "structure": {"cell": {"a": 8.659, "c": 5.074}, "sites": [["Sr", "2a", 0, 0, 0], ["Ni", "8f", 0.25, 0.25, 0.25], ["Al", "8i", 0.3459, 0, 0], ["Al", "8j", 0.2734, 0.5, 0]], "relaxed_in": "r²SCAN", "starting_structure": "a guess, made by putting other elements into a known structure and scaling its cell"}, "ground_state": {"method": "r²SCAN", "program": "our DFT code", "energy_above_hull_meV_per_atom": 70, "magnetic_order": "none"}, "run_times": {"this_property": ["Our DFT code, r²SCAN single point with Bader charges (13 atoms, 500 k-points): 48 s on 4 vCPUs (AMD EPYC)."]}}